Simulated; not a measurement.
{"formula": "Y2CuAl7", "space_group": "P4mm", "property": "plasma frequency and Fermi velocity", "method": {"name": "r²SCAN", "program": "The DFT code and BoltzTraP2 26.3.1", "known_error": "In our tests on 28 metals, its plasma frequencies missed the measured ones by 13% in the median and were mostly too high, most of all in the magnets Fe and FeSn, at 1.7 and 2.6 times the measured."}, "notes": ["BoltzTraP2 interpolated the bands from 1768 irreducible k-points. The sums over the Fermi surface are at 300 K, without spin–orbit coupling. The plasma frequency is Drude's, unscreened. All electrons are taken to have one mean free path λ, which isn't calculated. Correlations that make electrons heavier are left out."], "values": {"plasma_frequency_eV": 3.39, "rms_fermi_velocity_1e5_m_per_s": 4.99, "resistivity_times_mean_free_path_1e-16_ohm_m2": 23.4, "lowest_plasma_frequency_eV": 3.27, "highest_plasma_frequency_eV": 3.45, "resistivity_times_mean_free_path_along_best_axis_1e-16_ohm_m2": 22.4, "resistivity_times_mean_free_path_along_worst_axis_1e-16_ohm_m2": 25.9}, "structure": {"cell": {"a": 4.139, "c": 11.018}, "sites": [["Y", "1a", 0, 0, 0], ["Y", "1b", 0.5, 0.5, 0.4981], ["Cu", "1a", 0, 0, 0.3822], ["Al", "1a", 0, 0, 0.5933], ["Al", "1b", 0.5, 0.5, 0.1136], ["Al", "1b", 0.5, 0.5, 0.8888], ["Al", "2c", 0.5, 0, 0.264], ["Al", "2c", 0.5, 0, 0.7428]], "relaxed_in": "r²SCAN", "starting_structure": "a guess, made by putting other elements into another crystal's structure, and relaxing or resizing it with learned potentials"}, "ground_state": {"method": "r²SCAN", "program": "dft", "energy_above_hull_meV_per_atom": 58, "magnetic_order": "none"}, "notes_on_the_results": {"notes": ["The plasma frequency is 3.45 eV in the ab plane and 3.27 along c, with a root mean square of 3.39. On their own k-mesh, these sums have 0.33 states per eV and atom at the Fermi level.", "The resistivity times λ is 22.4 × 10⁻¹⁶ Ω m² in the ab plane and 25.9 along c, with a harmonic mean of 23.4."]}, "run_times": {"this_property": ["r²SCAN single point with band energies (10 atoms, 256 k-points, bands at 50 k-points): 17 s on 4 vCPUs (AMD EPYC).", "r²SCAN single point with band energies, 8 runs (10 atoms, 256 k-points): from 8 s (bands at 115 k-points) to 31 s (bands at 1,768 k-points) on 16 vCPUs (AMD EPYC), summing to 2.0 min.", "BoltzTraP2, band interpolation and Boltzmann transport, 5 runs (10 atoms, 4 bands): from 5 s (50 irreducible k-points) to 23 s (1,768 irreducible k-points) on 4 vCPUs (Intel Xeon), summing to 53 s.", "Together these used 37 vCPU-minutes."]}}